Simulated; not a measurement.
{"material": "Fm-3m TiN(100) on Fd-3m MgAl₂O₄(100)", "family": "metals on semiconductors and insulators", "design": {"substrate": "MgAl2O4", "film": "TiN", "fit": 1}, "method": "One abrupt interface between two stoichiometric slabs in vacuum, at 0 K, with the film strained to the substrate. Indices are on the axes of each space group's standard setting. Each crystal was relaxed beforehand in r²SCAN+rVV10 in VASP. The learned potential PET-MAD ranked its faces and endings, and with D3 chose the arrangement, and but for magnetic metals and some other magnets set the film's thinning and inner displacements and each slab's far face, which DFT holds as they are. r²SCAN+rVV10 in our DFT code (PAW, 480 eV, dipole correction) relaxed up to 6 Å on each side of the interface, and the same atoms of each slab alone, for up to three pairs of endings. The values are those of the pair with the highest work of separation less the cost of its two cuts, which is the potential's less what the bare slabs gain in DFT. That pair's bare substrate is then looked up in a table, made once beforehand, of the slabs that this library's calculations relaxed for the same cut of that face. The lowest in the same cell and on the same k-mesh is taken, unless one on another mesh, or in a smaller cell that tiles this one, is clearly lower. Any with more paired anions is passed over. The table's slab is run as it stands, in this cell and on this k-mesh, and here it's 0.81 J/m² lower than the search's own. So the work of separation, the substrate's bare levels and the dipole are that slab's. The bare film is the search's own, and may not be its lowest. The field that carries the joined cell's band edges to the interface is still fitted with the search's own slab. Band edges are those of the unstrained bulk crystals in HSE06, plus any spin–orbit shift, lined up by the atoms' potentials in each slab's middle, and followed to the interface along any field there.", "check_against_measurements": {"summary": "The barriers were compared with published measurements on 249 pairs, whatever face was measured and with a pair's two barriers related by its measured gap, and were 0.45 eV off for electrons and 0.53 for holes (root mean square), with the largest misses on wide gaps. Their differences between two substrates under one metal beat predicting none, though for electrons only narrowly without the gaps of over 5 eV, but those between two metals on one substrate didn't: they were 0.44 eV off against 0.38, though 70% of those measured at 0.2 eV or more had the right sign. The works were compared with those of 62 pairs, mostly from liquid drops on ceramics or glass and then raised by 28% (the median by which the solid metals' calculated surface energies exceed their liquids' measured surface tensions), and were 0.76 J/m² too high on average, most of all on nitrides, SiC and diamond, and their differences were worse than predicting none (1.04 against 0.54 J/m²). The dipole is unchecked. Where two metals' barriers were calculated to differ by 0.65 eV or more, the measured difference was typically a third of that, so a ranking of metals is the calculation's, and may not hold in real contacts. The 25 electron barriers that were calculated at 0.6 eV or less, with 1.5 eV or more for holes, were 0.5 eV too low on average. About a fifth of the library was added after this comparison: most of its magnets, ordered alloys and semimetals, every crystal of over 24 atoms, and those with Pr, Nd or a noble gas. Eleven electron barriers with those metals, seven of them Cr's, were then 0.77 eV off, or 0.43 without Cr on BN, which was 2.2 eV too low. Three more were stopped unfinished.", "properties": {"electron barrier": {"bar": "missed, with an error in a change of substrate of 0.63 eV, against a bar of 0.40 and 1.31 for predicting no change", "least_change_taken_as_resolved": "0.65 eV"}, "hole barrier": {"bar": "missed, with an error in a change of substrate of 0.80 eV, against a bar of 0.40 and 1.71 for predicting no change", "least_change_taken_as_resolved": "0.8 eV"}}, "failed": {"a barrier's change between two metals on one substrate": "an error of 0.44 eV, against a bar of 0.40 and 0.38 for predicting no change", "work of separation": "an error in a change of 1.04 J/m², against a bar of 0.45 and 0.54 for predicting no change"}}, "known_limit": "Against measurements of liquid metals on crystals with a gap, this method's works of separation did worse than predicting no change. They are those of ideal, clean faces, and can be many times the measured ones, above all on diamond, SiC and nitrides. Our DFT code often warns that a k-mesh, which is shifted off Γ, lacks the crystal's symmetry. For 107 bulk crystals with that warning, the HSE06 gaps were within 0.1 eV of VASP's. Its effect on the slabs is untested.", "warnings": ["Nothing tests how far the two crystals would react in time, or whether this interface could be grown. Other faces, endings or oxygen contents can give very different values."], "caution": "Some of these results are doubtful; see the notes after them.", "substrate": {"formula": "MgAl2O4", "space_group": "Fd-3m", "lattice_lengths_A": [8.062, 8.062, 8.062], "face": "(100)", "cells_in_the_ending": 1, "outer_planes_before_relaxing": "AlO₂, Mg at 1.1 Å, Al₂O₄ at 2.1 Å (the cut goes through a plane of Al₂O₄, and leaves it partly filled, with AlO₂)", "on_the_relaxed_bare_face": "each element's outermost atom lies at a depth of 0.0 Å for O, 1.0 Å for Al and 1.2 Å for Mg", "hse06_gap_eV": 7.27, "r2scan_rvv10_gap_without_spin_orbit_coupling_eV": 6.22, "spin_orbit_coupling_included": false, "bare_ionisation_energy_eV": 8.99, "bare_electron_affinity_eV": 1.72}, "film": {"formula": "TiN", "space_group": "Fm-3m", "lattice_lengths_A": [4.233, 4.233, 4.233], "face": "(100)", "cells_in_the_ending": 1, "outer_planes_before_relaxing": "TiN, TiN at 2.1 Å", "on_the_relaxed_bare_face": "each element's outermost atom lies at a depth of 0.0 Å for N and 0.2 Å for Ti", "note": "The lattice lengths are the unstrained crystal's, and the bare levels the strained film's.", "bare_work_function_eV": 2.77}, "fit": "4 cells of TiN(100) on 1 of MgAl₂O₄(100), with [01-1] along [011], in 32.5 Å² and 111 atoms; the film is strained by −4.8% and −4.8% in the plane and +1.8% along its normal", "values": {"electron_barrier_eV": null, "hole_barrier_eV": null, "work_of_separation_J_per_m2": null, "shortest_distance_across_A": null, "interface_dipole_eV": null}, "standard_errors": {}, "definitions": {"electron_barrier_eV": "The substrate's conduction edge less the Fermi level.", "hole_barrier_eV": "The Fermi level less the substrate's valence edge.", "work_of_separation_J_per_m2": "The energy to part the interface into two relaxed slabs, with the film still strained.", "shortest_distance_across_A": "The shortest distance between an atom of the substrate and one of the film.", "interface_dipole_eV": "How far joining raises the film's levels against the substrate's, from where a common vacuum level puts them."}, "search": ["MgAl₂O₄ ends, before relaxing and in one cell of its face, in AlO₂, Mg at 1.1 Å, Al₂O₄ at 2.1 Å (the cut goes through a plane of Al₂O₄, and leaves it partly filled, with AlO₂)", "TiN ends, before relaxing and in one cell of its face, in TiN, TiN at 2.1 Å"], "other_endings": [], "bonding": null, "structure": {"cell_A": [[5.7, 0.0, 0.0], [0.0, 5.7, 0.0], [0.0, 0.0, 44.8]], "symbols": "O Al O Mg O O Al Al O O Mg O O Al Al O O Mg O O Al Al O O Mg O O Al Al O O Mg O O Al Al O O Mg O O Al Al O O Mg O O Al Al O O Mg O O Al Al O O Mg O Al O Ti N Ti N Ti N Ti N Ti N Ti N Ti N Ti N Ti N Ti N Ti N Ti N Ti N Ti N Ti N Ti N Ti N Ti N Ti N Ti N Ti N Ti N Ti N Ti N", "substrate_atoms": 63, "positions_from_the_learned_potential_A": [[1.28, 3.2, 6.63], [5.66, 3.94, 7.26], [4.09, 4.57, 7.18], [2.75, 3.1, 7.8], [5.61, 1.12, 8.87], [0.09, 4.37, 9.0], [4.18, 5.61, 8.91], [1.35, 0.05, 9.24], [2.71, 4.44, 9.25], [2.79, 1.27, 8.98], [0.01, 2.7, 10.04], [1.56, 0.08, 11.04], [4.09, 0.01, 10.92], [2.87, 1.45, 11.07], [2.83, 4.28, 11.09], [4.12, 2.85, 11.17], [1.57, 2.84, 11.19], [5.64, 5.7, 12.09], [2.85, 4.12, 12.98], [2.85, 1.58, 12.98], [1.43, 2.85, 13.09], [4.28, 2.85, 13.09], [0.0, 1.58, 13.2], [5.7, 4.12, 13.2], [2.85, -0.0, 14.1], [4.43, 2.85, 14.99], [1.27, 2.85, 14.99], [-0.0, 4.28, 15.1], [-0.0, 1.43, 15.1], [1.27, -0.0, 15.21], [4.43, -0.0, 15.21], [2.85, 2.85, 16.11], [5.7, 1.27, 17.01], [5.7, 4.43, 17.01], [4.28, -0.0, 17.12], [1.43, -0.0, 17.12], [2.85, 4.43, 17.23], [2.85, 1.27, 17.23], [5.7, 2.85, 18.13], [1.58, -0.0, 19.03], [4.12, -0.0, 19.03], [2.85, 1.43, 19.13], [2.85, 4.28, 19.13], [4.12, 2.85, 19.24], [1.58, 2.85, 19.24], [5.7, 5.66, 20.13], [2.85, 4.12, 21.05], [2.86, 1.58, 21.04], [1.44, 2.85, 21.15], [4.27, 2.85, 21.14], [0.01, 1.58, 21.18], [0.01, 4.09, 21.28], [2.91, 0.01, 22.18], [4.43, 2.78, 23.11], [1.26, 2.77, 23.08], [5.64, 4.25, 23.2], [5.69, 1.35, 22.98], [1.29, 5.69, 23.31], [4.53, 0.0, 23.18], [2.85, 2.82, 24.3], [0.18, 4.32, 25.09], [1.77, 5.34, 25.05], [2.61, 1.19, 25.29], [4.21, 2.7, 37.93], [2.79, 4.12, 38.17], [2.78, 4.12, 35.89], [4.21, 2.7, 35.91], [4.21, 2.7, 33.77], [2.79, 4.12, 33.75], [2.78, 4.12, 31.56], [4.21, 2.7, 31.63], [4.21, 2.71, 29.48], [2.79, 4.12, 29.44], [2.81, 4.1, 27.34], [4.23, 2.7, 27.22], [1.36, 2.7, 37.93], [5.64, 4.12, 38.17], [5.63, 4.12, 35.89], [1.36, 2.7, 35.91], [1.36, 2.7, 33.77], [5.64, 4.12, 33.75], [5.63, 4.12, 31.6], [1.36, 2.7, 31.64], [1.36, 2.71, 29.48], [5.64, 4.12, 29.44], [5.63, 4.12, 26.9], [1.34, 2.71, 27.34], [4.21, 5.55, 37.93], [2.79, 1.27, 38.17], [2.78, 1.27, 35.89], [4.21, 5.55, 35.91], [4.21, 5.55, 33.77], [2.79, 1.27, 33.75], [2.78, 1.27, 31.56], [4.21, 5.55, 31.64], [4.21, 5.53, 29.48], [2.79, 1.27, 29.4], [2.8, 1.28, 27.17], [4.24, 5.53, 27.32], [1.36, 5.55, 37.93], [5.64, 1.27, 38.17], [5.63, 1.27, 35.89], [1.36, 5.55, 35.91], [1.36, 5.55, 33.77], [5.64, 1.27, 33.75], [5.64, 1.27, 31.56], [1.36, 5.55, 31.63], [1.37, 5.54, 29.47], [5.64, 1.27, 29.47], [5.63, 1.28, 27.49], [1.34, 5.54, 27.25]], "relaxed_positions_A": [[1.28, 3.2, 6.63], [5.66, 3.94, 7.26], [4.09, 4.57, 7.18], [2.75, 3.1, 7.8], [5.61, 1.12, 8.87], [0.09, 4.37, 9.0], [4.18, 5.61, 8.91], [1.35, 0.05, 9.24], [2.71, 4.44, 9.25], [2.79, 1.27, 8.98], [0.01, 2.7, 10.04], [1.56, 0.08, 11.04], [4.09, 0.01, 10.92], [2.87, 1.45, 11.07], [2.83, 4.28, 11.09], [4.12, 2.85, 11.17], [1.57, 2.84, 11.19], [5.64, 5.7, 12.09], [2.85, 4.12, 12.98], [2.85, 1.58, 12.98], [1.43, 2.85, 13.09], [4.28, 2.85, 13.09], [0.0, 1.58, 13.2], [5.7, 4.12, 13.2], [2.85, 0.0, 14.1], [4.43, 2.85, 14.99], [1.27, 2.85, 14.99], [0.0, 4.28, 15.1], [0.0, 1.43, 15.1], [1.27, 0.0, 15.21], [4.43, 0.0, 15.21], [2.85, 2.85, 16.11], [5.7, 1.27, 17.01], [5.7, 4.43, 17.01], [4.28, 0.0, 17.12], [1.43, 0.0, 17.12], [2.85, 4.43, 17.23], [2.85, 1.27, 17.23], [5.7, 2.85, 18.13], [1.58, 0.0, 19.03], [4.12, 0.0, 19.03], [2.85, 1.43, 19.13], [2.85, 4.28, 19.13], [4.12, 2.85, 19.24], [1.58, 2.85, 19.24], [5.7, 5.65, 20.14], [2.85, 4.12, 21.06], [2.86, 1.58, 21.04], [1.43, 2.86, 21.16], [4.27, 2.85, 21.15], [0.01, 1.57, 21.19], [0.0, 4.09, 21.29], [2.91, 0.0, 22.19], [4.43, 2.78, 23.12], [1.26, 2.76, 23.09], [5.64, 4.24, 23.25], [5.7, 1.34, 22.99], [1.3, 5.67, 23.32], [4.53, 0.0, 23.2], [2.84, 2.76, 24.31], [0.18, 4.34, 25.13], [1.86, 5.26, 25.04], [2.52, 1.18, 25.37], [4.17, 2.7, 38.05], [2.75, 4.13, 38.29], [2.74, 4.12, 36.01], [4.17, 2.7, 36.03], [4.17, 2.7, 33.89], [2.75, 4.13, 33.87], [2.74, 4.13, 31.64], [4.17, 2.7, 31.74], [4.17, 2.71, 29.59], [2.75, 4.13, 29.54], [2.76, 4.11, 27.43], [4.19, 2.71, 27.34], [1.32, 2.7, 38.05], [5.6, 4.13, 38.29], [5.59, 4.12, 36.01], [1.32, 2.7, 36.03], [1.32, 2.7, 33.89], [5.6, 4.13, 33.87], [5.6, 4.13, 31.71], [1.32, 2.7, 31.75], [1.32, 2.72, 29.58], [5.59, 4.13, 29.55], [5.58, 4.13, 26.94], [1.29, 2.72, 27.44], [4.17, 5.55, 38.05], [2.75, 1.28, 38.29], [2.74, 1.27, 36.01], [4.17, 5.55, 36.03], [4.17, 5.55, 33.89], [2.75, 1.28, 33.87], [2.75, 1.28, 31.68], [4.17, 5.55, 31.75], [4.17, 5.54, 29.58], [2.75, 1.28, 29.49], [2.75, 1.29, 27.23], [4.19, 5.54, 27.43], [1.32, 5.55, 38.05], [5.6, 1.28, 38.29], [5.59, 1.27, 36.01], [1.32, 5.55, 36.03], [1.32, 5.55, 33.89], [5.6, 1.28, 33.87], [5.6, 1.28, 31.63], [1.32, 5.55, 31.74], [1.33, 5.54, 29.57], [5.6, 1.28, 29.55], [5.59, 1.28, 27.58], [1.3, 5.54, 27.38]], "largest_force_eV_per_A": 0.071}, "notes_on_the_results": {"warnings": ["MgAl₂O₄'s bare levels, and so the dipole, are those of its partly filled plane, and may be far from a real surface's. So may the line-up, where the crystals hardly bond.", "Alone, the slab of MgAl₂O₄ has rearranged, moving an atom of O by 2.8 Å. Its bare levels are that slab's, and the work is measured against it.", "The method joins the film to the table's slab again only where under 0.5 J/m² of work is left, so this joined cell is the search's own, and may not be the lowest. A lower one would have a higher work, and could have another line-up and dipole.", "The comparison with measurements had each search's own bare slabs and joined cell, so it doesn't test a work that is found this way."], "why_null": "Values of electron_barrier_eV, hole_barrier_eV, work_of_separation_J_per_m2, shortest_distance_across_A, interface_dipole_eV and bonding that aren't known to be sound are left out."}, "run_times": ["structure search with the learned potential PET-MAD and D3 (111 atoms): 224 s on 16 vCPUs (Intel Xeon).", "r²SCAN+rVV10 potentials and edges of a bulk crystal in our DFT code (14 atoms): 4 s on 16 vCPUs (AMD EPYC).", "HSE06 band edges of a bulk crystal in our DFT code (14 atoms): 11 s on 16 vCPUs (Intel Xeon).", "r²SCAN+rVV10 relaxation of a slab in our DFT code, 3 runs (48 to 111 atoms): 45 to 336 s each on 16 vCPUs (AMD EPYC).", "r²SCAN+rVV10 single point of a slab in our DFT code, 3 runs (48 to 111 atoms): 31 to 170 s each on 16 vCPUs (AMD EPYC).", "r²SCAN+rVV10 single point of the table's slab in our DFT code (63 atoms): 81 s on 16 vCPUs (Intel Xeon).", "HSE06 band edges of MgAl₂O₄, at listed points and over the zone, in our DFT code (14 atoms): 17 s on 16 vCPUs (AMD EPYC)."]}